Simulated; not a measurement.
{"material": "Fm-3m ZrC(100) on Pmc2₁ InGaN₂(010) [wurtzite (10-10)]", "family": "metals on semiconductors and insulators", "design": {"substrate": "InGaN2", "film": "ZrC", "fit": 1}, "method": "One abrupt interface between two stoichiometric slabs in vacuum, at 0 K, with the film strained to the substrate. Indices are on the axes of each space group's standard setting. Each crystal was relaxed beforehand in r²SCAN+rVV10 in VASP. The learned potential PET-MAD ranked its faces and endings, and with D3 chose the arrangement, and but for magnetic metals and some other magnets set the film's thinning and inner displacements and each slab's far face, which DFT holds as they are. r²SCAN+rVV10 in our DFT code (PAW, 480 eV, dipole correction) relaxed up to 6 Å on each side of the interface, and the same atoms of each slab alone, for up to three pairs of endings. The values are those of the pair with the highest work of separation less the cost of its two cuts, which is the potential's less what the bare slabs gain in DFT. Band edges are those of the unstrained bulk crystals in HSE06, plus any spin–orbit shift from r²SCAN in VASP, lined up by the atoms' potentials in each slab's middle, and followed to the interface along any field there.", "check_against_measurements": {"summary": "The barriers were compared with published measurements on 249 pairs, whatever face was measured and with a pair's two barriers related by its measured gap, and were 0.45 eV off for electrons and 0.53 for holes (root mean square), with the largest misses on wide gaps. Their differences between two substrates under one metal beat predicting none, though for electrons only narrowly without the gaps of over 5 eV, but those between two metals on one substrate didn't: they were 0.44 eV off against 0.38, though 70% of those measured at 0.2 eV or more had the right sign. The works were compared with those of 62 pairs, mostly from liquid drops on ceramics or glass and then raised by 28% (the median by which the solid metals' calculated surface energies exceed their liquids' measured surface tensions), and were 0.76 J/m² too high on average, most of all on nitrides, SiC and diamond, and their differences were worse than predicting none (1.04 against 0.54 J/m²). The dipole is unchecked. Where two metals' barriers were calculated to differ by 0.65 eV or more, the measured difference was typically a third of that, so a ranking of metals is the calculation's, and may not hold in real contacts. The 25 electron barriers that were calculated at 0.6 eV or less, with 1.5 eV or more for holes, were 0.5 eV too low on average. About a fifth of the library was added after this comparison: most of its magnets, ordered alloys and semimetals, every crystal of over 24 atoms, and those with Pr, Nd or a noble gas. Eleven electron barriers with those metals, seven of them Cr's, were then 0.77 eV off, or 0.43 without Cr on BN, which was 2.2 eV too low. Three more were stopped unfinished.", "properties": {"electron barrier": {"bar": "missed, with an error in a change of substrate of 0.63 eV, against a bar of 0.40 and 1.31 for predicting no change", "least_change_taken_as_resolved": "0.65 eV"}, "hole barrier": {"bar": "missed, with an error in a change of substrate of 0.80 eV, against a bar of 0.40 and 1.71 for predicting no change", "least_change_taken_as_resolved": "0.8 eV"}}, "failed": {"a barrier's change between two metals on one substrate": "an error of 0.44 eV, against a bar of 0.40 and 0.38 for predicting no change", "work of separation": "an error in a change of 1.04 J/m², against a bar of 0.45 and 0.54 for predicting no change"}}, "warnings": ["Under this face, InGaN₂'s ordered cell has planes with unlike shares of In and Ga, where a random alloy's are alike. So its bare levels and the values belong to this ordering and ending, and needn't be the alloy's.", "InGaN₂ is a small ordered cell, which stands for a crystal whose mixed atoms are usually disordered. Its gap and band edges may differ from a random one's by a few tenths of an eV.", "Nothing tests how far the two crystals would react in time, or whether this interface could be grown. Other faces, endings or oxygen contents can give very different values."], "caution": "Some of these results are doubtful; see the notes after them.", "substrate": {"formula": "InGaN2", "space_group": "Pmc2_1", "lattice_lengths_A": [3.341, 5.848, 5.45], "face": "(010)", "cells_in_the_ending": 1, "outer_planes_before_relaxing": "GaN, InN at 1.0 Å", "on_the_relaxed_bare_face": "each element's outermost atom lies at a depth of 0.0 Å for N, 0.4 Å for Ga and 0.9 Å for In", "hse06_gap_eV": 1.59, "r2scan_rvv10_gap_without_spin_orbit_coupling_eV": 0.82, "spin_orbit_coupling_included": true, "bare_ionisation_energy_eV": 6.56, "bare_electron_affinity_eV": 4.97}, "film": {"formula": "ZrC", "space_group": "Fm-3m", "lattice_lengths_A": [4.705, 4.705, 4.705], "face": "(100)", "cells_in_the_ending": 1, "outer_planes_before_relaxing": "ZrC, ZrC at 2.4 Å", "on_the_relaxed_bare_face": "each element's outermost atom lies at a depth of 0.0 Å for C and 0.1 Å for Zr", "note": "The lattice lengths are the unstrained crystal's, and the bare levels the strained film's.", "bare_work_function_eV": 4.11}, "fit": "5 cells of ZrC(100) on 3 of InGaN₂(010), with [011] along [100], in 54.6 Å² and 146 atoms; the film is strained by +0.4% and −1.7% in the plane and +0.4% along its normal", "values": {"electron_barrier_eV": -0.49, "hole_barrier_eV": 2.09, "work_of_separation_J_per_m2": 1.57, "shortest_distance_across_A": 1.5, "interface_dipole_eV": -0.37}, "standard_errors": {"work_of_separation_J_per_m2": 0.04, "electron_barrier_eV": 0.61, "hole_barrier_eV": 0.61, "interface_dipole_eV": 0.49, "shortest_distance_across_A": 0.38}, "definitions": {"electron_barrier_eV": "The substrate's conduction edge less the Fermi level.", "hole_barrier_eV": "The Fermi level less the substrate's valence edge.", "work_of_separation_J_per_m2": "The energy to part the interface into two relaxed slabs, with the film still strained.", "shortest_distance_across_A": "The shortest distance between an atom of the substrate and one of the film.", "interface_dipole_eV": "How far joining raises the film's levels against the substrate's, from where a common vacuum level puts them.", "standard_errors": "Rough allowances for tied endings, a field in a slab, charge in r²SCAN's bands or a semimetal's gap on the k-mesh. They aren't statistical, and leave out the method's own error."}, "search": ["the learned potential PET-MAD, with D3's dispersion, relaxed 32 placings of 2 pairs of endings, and has a work of separation of 1.91 J/m² for this one", "InGaN₂ ends, before relaxing and in one cell of its face, in GaN, InN at 1.0 Å", "ZrC ends, before relaxing and in one cell of its face, in ZrC, ZrC at 2.4 Å", "InGaN₂'s indices are on its ordered cell's axes, and its (010) is the (10-10) face of its parent wurtzite"], "other_endings": ["in the same DFT with InGaN₂ ending in InN, GaN at 1.0 Å, GaN at 2.8 Å, which ranks 0.02 J/m² behind: electron barrier 0.23 eV, hole barrier 1.37 eV, dipole −0.35 eV and work of separation 1.50 J/m², with a bare ionisation energy of 5.82 eV for InGaN₂ and Zr–N nearest across (its joined cell's furthest atom, of In, moved 0.29 Å; less sure, for charge in r²SCAN's own bands)", "another pair of endings ties with the first, in this ranking or in the potential's alone, so its values could have come first"], "bonding": "shortest distance across 1.50 Å (C–N, the film's atom first); contacts within 1.17 times their covalent radii and 0.7 Å of both atoms' shortest: C–N 1.8 per nm² at 1.50 Å, C–Ga 5.5 per nm² at 2.05–2.14 Å, Zr–N 7.3 per nm² at 2.62–2.79 Å, Zr–In 5.5 per nm² at 3.19–3.43 Å", "structure": {"cell_A": [[3.341, 0.0, 0.0], [0.0, 16.349, 0.0], [0.0, 0.0, 46.08]], "symbols": "N Ga N In In N Ga N N Ga N In In N Ga N N Ga N In In N Ga N N Ga N In In N Ga N N Ga N In In N Ga N N Ga N In In N Ga N N Ga N In In N Ga N N Ga N In In N Ga N N Ga N In In N Ga N N Ga N In In N Ga N N Ga N In In N Ga N N Ga N In In N Ga N Zr C Zr C Zr C Zr C Zr C Zr C Zr C Zr C Zr C Zr C Zr C Zr C Zr C Zr C Zr C Zr C Zr C Zr C Zr C Zr C Zr C Zr C Zr C Zr C Zr C", "substrate_atoms": 96, "positions_from_the_learned_potential_A": [[1.67, 3.51, 6.53], [1.67, 5.28, 6.9], [3.34, 0.59, 7.48], [0.0, 2.74, 7.48], [3.34, 5.42, 9.63], [3.34, 3.26, 9.64], [1.67, 2.73, 10.55], [1.67, 0.78, 10.66], [1.67, 3.5, 12.34], [1.67, 5.44, 12.43], [0.0, 0.55, 13.34], [0.0, 2.72, 13.41], [0.0, 5.45, 15.43], [0.0, 3.28, 15.5], [1.67, 2.72, 16.41], [1.67, 0.77, 16.51], [1.67, 3.5, 18.18], [1.67, 5.44, 18.28], [0.0, 0.55, 19.19], [0.0, 2.72, 19.26], [0.0, 5.45, 21.28], [0.0, 3.28, 21.35], [1.67, 2.72, 22.26], [1.67, 0.77, 22.35], [1.66, 3.5, 24.04], [1.67, 5.44, 24.05], [0.01, 0.52, 25.08], [3.33, 2.66, 25.0], [3.33, 5.29, 26.8], [3.3, 3.1, 27.13], [1.63, 3.12, 28.15], [1.71, 1.0, 28.67], [1.67, 8.96, 6.53], [1.67, 10.73, 6.9], [3.34, 6.04, 7.48], [0.0, 8.19, 7.48], [3.34, 10.87, 9.63], [3.34, 8.71, 9.64], [1.67, 8.18, 10.55], [1.67, 6.23, 10.66], [1.67, 8.95, 12.34], [1.67, 10.89, 12.43], [0.0, 6.0, 13.34], [0.0, 8.17, 13.41], [0.0, 10.9, 15.43], [0.0, 8.73, 15.5], [1.67, 8.17, 16.41], [1.67, 6.22, 16.51], [1.67, 8.95, 18.18], [1.67, 10.89, 18.28], [0.0, 6.0, 19.19], [0.0, 8.17, 19.26], [0.0, 10.9, 21.28], [0.0, 8.73, 21.35], [1.67, 8.17, 22.26], [1.67, 6.22, 22.35], [1.67, 8.96, 24.07], [1.68, 10.92, 24.14], [3.34, 6.04, 24.88], [3.34, 8.19, 25.12], [0.05, 10.73, 27.15], [3.31, 8.5, 27.37], [1.62, 7.69, 28.13], [1.66, 5.74, 28.0], [1.67, 14.41, 6.53], [1.67, 16.18, 6.9], [3.34, 11.49, 7.48], [0.0, 13.64, 7.48], [3.34, 16.32, 9.63], [3.34, 14.16, 9.64], [1.67, 13.63, 10.55], [1.67, 11.68, 10.66], [1.67, 14.4, 12.34], [1.67, 16.34, 12.43], [0.0, 11.45, 13.34], [0.0, 13.62, 13.41], [0.0, 16.35, 15.43], [0.0, 14.18, 15.5], [1.67, 13.62, 16.41], [1.67, 11.67, 16.51], [1.67, 14.4, 18.18], [1.67, 16.34, 18.28], [0.0, 11.45, 19.19], [0.0, 13.62, 19.26], [0.0, 16.35, 21.28], [0.0, 14.18, 21.35], [1.67, 13.62, 22.26], [1.67, 11.67, 22.35], [1.67, 14.37, 24.09], [1.67, 16.3, 24.13], [0.01, 11.43, 25.09], [3.34, 13.62, 25.2], [0.02, 0.26, 27.22], [3.33, 14.43, 27.33], [1.65, 13.66, 28.08], [1.72, 11.77, 28.02], [3.24, 8.66, 39.47], [1.57, 7.02, 39.55], [1.57, 7.02, 37.17], [3.24, 8.66, 37.21], [3.25, 8.66, 34.84], [1.58, 7.02, 34.84], [1.58, 7.02, 32.51], [3.24, 8.65, 32.55], [3.25, 8.72, 30.36], [1.57, 7.15, 30.2], [3.24, 5.39, 39.47], [1.57, 3.75, 39.55], [1.57, 3.75, 37.17], [3.24, 5.39, 37.21], [3.25, 5.39, 34.84], [1.58, 3.75, 34.84], [1.58, 3.78, 32.48], [3.24, 5.38, 32.38], [3.24, 5.45, 30.07], [1.57, 3.68, 30.1], [3.24, 2.12, 39.47], [1.57, 0.48, 39.55], [1.57, 0.49, 37.17], [3.24, 2.12, 37.21], [3.25, 2.12, 34.84], [1.58, 0.48, 34.84], [1.58, 0.49, 32.51], [3.25, 2.1, 32.46], [3.25, 2.09, 30.28], [1.57, 0.43, 30.02], [3.24, 15.2, 39.47], [1.57, 13.56, 39.55], [1.57, 13.56, 37.17], [3.24, 15.2, 37.21], [3.25, 15.2, 34.84], [1.58, 13.56, 34.84], [1.58, 13.53, 32.51], [3.25, 15.2, 32.44], [3.25, 15.1, 30.28], [1.57, 13.59, 30.17], [3.24, 11.93, 39.47], [1.57, 10.29, 39.55], [1.57, 10.29, 37.17], [3.24, 11.93, 37.21], [3.25, 11.93, 34.84], [1.58, 10.29, 34.84], [1.57, 10.32, 32.56], [3.24, 11.94, 32.46], [3.23, 11.83, 30.09], [1.56, 10.24, 30.29]], "relaxed_positions_A": [[1.67, 3.51, 6.53], [1.67, 5.28, 6.9], [3.34, 0.59, 7.48], [0.0, 2.74, 7.48], [3.34, 5.42, 9.63], [3.34, 3.26, 9.64], [1.67, 2.73, 10.55], [1.67, 0.78, 10.66], [1.67, 3.5, 12.34], [1.67, 5.44, 12.43], [0.0, 0.55, 13.34], [0.0, 2.72, 13.41], [0.0, 5.45, 15.43], [0.0, 3.28, 15.5], [1.67, 2.72, 16.41], [1.67, 0.77, 16.51], [1.67, 3.5, 18.18], [1.67, 5.44, 18.28], [0.0, 0.55, 19.19], [0.0, 2.72, 19.26], [0.0, 5.45, 21.28], [0.0, 3.28, 21.35], [1.67, 2.72, 22.26], [1.67, 0.77, 22.35], [1.66, 3.5, 24.03], [1.67, 5.44, 24.06], [0.0, 0.52, 25.06], [3.33, 2.65, 25.01], [3.34, 5.29, 26.81], [3.31, 3.1, 27.14], [1.63, 3.1, 28.16], [1.68, 1.0, 28.67], [1.67, 8.96, 6.53], [1.67, 10.73, 6.9], [3.34, 6.04, 7.48], [0.0, 8.19, 7.48], [3.34, 10.87, 9.63], [3.34, 8.71, 9.64], [1.67, 8.18, 10.55], [1.67, 6.23, 10.66], [1.67, 8.95, 12.34], [1.67, 10.89, 12.43], [0.0, 6.0, 13.34], [0.0, 8.17, 13.41], [0.0, 10.9, 15.43], [0.0, 8.73, 15.5], [1.67, 8.17, 16.41], [1.67, 6.22, 16.51], [1.67, 8.95, 18.18], [1.67, 10.89, 18.28], [0.0, 6.0, 19.19], [0.0, 8.17, 19.26], [0.0, 10.9, 21.28], [0.0, 8.73, 21.35], [1.67, 8.17, 22.26], [1.67, 6.22, 22.35], [1.66, 8.96, 24.06], [1.68, 10.92, 24.15], [3.34, 6.04, 24.87], [3.33, 8.19, 25.13], [0.04, 10.73, 27.16], [3.31, 8.51, 27.36], [1.63, 7.69, 28.14], [1.68, 5.76, 27.99], [1.67, 14.41, 6.53], [1.67, 16.18, 6.9], [3.34, 11.49, 7.48], [0.0, 13.64, 7.48], [3.34, 16.32, 9.63], [3.34, 14.16, 9.64], [1.67, 13.63, 10.55], [1.67, 11.68, 10.66], [1.67, 14.4, 12.34], [1.67, 16.34, 12.43], [0.0, 11.45, 13.34], [0.0, 13.62, 13.41], [0.0, 16.35, 15.43], [0.0, 14.18, 15.5], [1.67, 13.62, 16.41], [1.67, 11.67, 16.51], [1.67, 14.4, 18.18], [1.67, 16.34, 18.28], [0.0, 11.45, 19.19], [0.0, 13.62, 19.26], [0.0, 16.35, 21.28], [0.0, 14.18, 21.35], [1.67, 13.62, 22.26], [1.67, 11.67, 22.35], [1.67, 14.36, 24.08], [1.67, 16.29, 24.14], [0.01, 11.43, 25.08], [3.33, 13.62, 25.22], [0.0, 0.24, 27.22], [3.32, 14.43, 27.33], [1.64, 13.64, 28.1], [1.71, 11.75, 28.02], [3.25, 8.67, 39.51], [1.58, 7.03, 39.58], [1.58, 7.03, 37.21], [3.25, 8.67, 37.24], [3.25, 8.67, 34.88], [1.58, 7.03, 34.88], [1.58, 7.04, 32.54], [3.25, 8.66, 32.57], [3.26, 8.73, 30.37], [1.58, 7.15, 30.21], [3.25, 5.4, 39.51], [1.58, 3.76, 39.58], [1.58, 3.76, 37.21], [3.25, 5.4, 37.24], [3.25, 5.4, 34.88], [1.58, 3.76, 34.88], [1.58, 3.78, 32.5], [3.25, 5.4, 32.4], [3.24, 5.45, 30.1], [1.58, 3.7, 30.12], [3.25, 2.13, 39.51], [1.58, 0.49, 39.58], [1.58, 0.49, 37.21], [3.25, 2.13, 37.24], [3.25, 2.13, 34.88], [1.58, 0.49, 34.88], [1.59, 0.5, 32.55], [3.25, 2.12, 32.48], [3.26, 2.08, 30.28], [1.57, 0.43, 30.05], [3.25, 15.21, 39.51], [1.58, 13.57, 39.58], [1.58, 13.57, 37.21], [3.25, 15.21, 37.24], [3.25, 15.21, 34.88], [1.58, 13.57, 34.88], [1.58, 13.54, 32.54], [3.26, 15.21, 32.48], [3.26, 15.12, 30.31], [1.58, 13.59, 30.18], [3.25, 11.94, 39.51], [1.58, 10.3, 39.58], [1.58, 10.3, 37.21], [3.25, 11.94, 37.24], [3.25, 11.94, 34.88], [1.58, 10.3, 34.88], [1.58, 10.32, 32.58], [3.25, 11.94, 32.49], [3.24, 11.86, 30.14], [1.57, 10.26, 30.31]], "largest_force_eV_per_A": 0.012}, "notes_on_the_results": {"known_limit": "Against measurements of liquid metals on crystals with a gap, this method's works of separation did worse than predicting no change. They are those of ideal, clean faces, and can be many times the measured ones, above all on diamond, SiC and nitrides. ", "warnings": ["The Fermi level has reached r²SCAN's own conduction band, whose carriers hold it back, so the barriers are less sure. The edges are read just behind the relaxed atoms.", "A negative barrier's size isn't reliable, since the edges were corrected after the charge had settled, and the k-mesh misses the band's extremum. It means that there is little or no barrier, and that the other is about the gap."]}, "run_times": ["structure search with the learned potential PET-MAD and D3 (146 atoms): 268 s on 16 vCPUs (AMD EPYC).", "r²SCAN+rVV10 potentials and edges of a bulk crystal in our DFT code (8 atoms): 4 s on 16 vCPUs (AMD EPYC).", "HSE06 band edges of a bulk crystal in our DFT code (8 atoms): 22 s on 16 vCPUs (AMD EPYC).", "r²SCAN+rVV10 relaxation of a slab in our DFT code, 5 runs (50 to 146 atoms): 107 to 674 s each on 16 vCPUs (Intel Xeon).", "r²SCAN+rVV10 single point of a slab in our DFT code, 5 runs (50 to 146 atoms): 46 to 405 s each on 16 vCPUs (AMD EPYC, Intel Xeon)."]}